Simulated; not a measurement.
{"property": "local vibrational modes of a defect", "host": "4H-SiC", "formula": "SiC", "defect": "Be on a site of Si paired with an interstitial O", "symbol": "Be_Si–O_i", "charge": "-1", "space_group_of_the_host": "P6_3mc", "series": ["Local modes of an interstitial O paired with another defect, in 4H-SiC", "Local modes of Be_Si–O_i in 4H-SiC, by charge", "Local modes of Be_Si–O_i(-1) across hosts"], "method": "Every value is calculated by DFT, and not measured, in the plane-wave PAW program VASP 6.6.1, and is in the meta-GGA r²SCAN unless it's under another method's name. The cell has 96 sites, on the lattice of r²SCAN in our DFT code, with one mean-value k-point, a cutoff of 500 eV and the PAW files Be, C_GW_new, O_GW_new and Si. Its charge has a uniform background, and its forces no correction for that. Each run began with a rough one in PBEsol, from neutral atoms, whose mismatch in charge can set off a BRMIX warning there. The form and spin that it starts from were the lowest at this charge in HSE06, in a search of many sites, shapes and spins in our DFT code, on an earlier build, in which this charge is stable for some Fermi levels. That leaves out states whose carrier spreads into the host's bands. Such a search misses a lower form in about 4% of cases. r²SCAN relaxed that start, and moved each light atom (O#1 and Be#2) by ±0.02 Å along three axes. The other force constants began as the perfect supercell's in r²SCAN, with guessed springs for new bonds. Those that a local mode needs were then calculated, by further moves along it, until at least 95% of it lay along calculated moves. That analysis is by our own code. To compare methods, the screened hybrid HSE06 and the GGAs PBEsol and RPBE were each set to relax the defect in that cell, and to move it there along the highest of those modes, up to three (only the highest of a degenerate set), allowing for a small change in their shape. All keep that one lattice. Each method's own would change its values. There is no dispersion term, spin–orbit coupling, temperature or zero-point expansion of the lattice.", "lab_check": "For modes of heavier atoms, r²SCAN passed a check against 45 measured lines in semiconductors, with none in an oxide. It found no mode for one. Its harmonic values of the rest were 2.0% off on average and 9% at worst, and its changes between defects in one host were 8% off, with the right sign in 269 of the 270 that were over 3%. HSE06 was about 2% off, and PBEsol and RPBE 3 to 4% too low. Over both H and heavier atoms, 45 isotope shifts were 4.6% off. Most of the measured lines were read in abstracts, reviews and tables, and no mode in a gap of the host's bands was among them.", "known_error": "In 95 defects in oxides, nitrides and other crystals with wide gaps, a cell of about twice this size changed local modes by 0.5% on average and 2.6% at most, but for one that relaxed otherwise. A 2×2×2 k-mesh changed those of about 120 defects by 0.2% on average and 3% at most. Harder PAW files at 950 eV changed 115 defects' modes by 0.5% on average and 7% at most. Moving every atom changed three defects' by at most 0.2%. A mode near a band's edge can count as local in one cell and not in another, and one can be missed if it's weakly localised, above all in a gap, or if it lies mostly on a displaced neighbour. Under 1,000 cm⁻¹ HSE06's values, which come from its forces, are now and then rough. ", "definitions": "A local mode here lies outside the perfect crystal's phonon bands (over 1% above their top, or in a gap and 2.5% clear of them), and has at least 30% of its kinetic energy on the light atoms and their neighbours. The defect's other atoms may have modes of their own, which are given apart, and only where they were calculated and lie over 2% above the bands. The point group is that of the atoms within about 3 Å of the defect, to 0.05 Å. Modes that it makes degenerate are given as one, at their mean, since the cell's shape and its k-points can split them, and can lower the point group too. Wavenumbers are harmonic unless they're called anharmonic, and are for each element's commonest isotope. Whether a mode shows in infrared absorption or Raman scattering isn't calculated. A light atom's force constants and own wavenumbers are with every other atom held, along its three principal axes, and aren't lines of a spectrum. Its quartiles are those of the wavenumbers among which its kinetic energy along that axis is shared once all atoms move. Inside the host's bands these are rough, since they rest mostly on the perfect crystal's force constants, and are no sharp lines. A small v is a vacancy.", "structure_in_r²SCAN": {"shape": "One O lies 0.85 Å from a 4-fold site of C, with 1 C at 1.36 Å, 1 Si at 1.67 Å and 1 Be at 1.77 Å. One Be lies on a 4-fold site of Si, with 1 O at 1.77 Å and 3 C at 1.81 to 1.92 Å. Those two atoms are 1.77 Å apart. Of the host's other atoms, these have drawn apart: Si–C from 1.90 to 2.50 Å.", "point_group": "Cs", "atoms_Å": {"O#1": "0.000 0.000 0.000", "Be#2": "-1.199 -0.689 1.110", "C#3": "0.921 0.534 0.850", "Si#4": "0.449 0.265 -1.587", "C#5": "-1.007 -2.390 0.508", "C#6": "-2.576 0.331 0.510", "C#7": "-0.946 -0.544 3.013", "Si#8": "-2.468 -1.423 3.647", "Si#9": "2.272 -0.586 1.273", "Si#10": "0.625 2.264 1.270", "Si#11": "0.552 -1.425 3.658"}, "largest_force_left_eV/Å": 0.005}, "electrons_in_r²SCAN": {"net_spin_μB": 1, "moments_in_the_atoms'_spheres_μB": {"O#1": 0.07, "C#3": 0.42}, "least_gap_within_one_spin_at_the_k_point_eV": 2.32, "energies_of_other_net_spins_above_it_unrelaxed_eV": {"3 μB": 2.96}}, "top_of_the_host's_phonon_bands_in_r²SCAN": "956 cm⁻¹, from the force constants of a perfect cell of 160 sites. Those lack the long-range field of the longest longitudinal optical waves, which may lie higher, or in a gap. Without that field a gap among the optical bands can also close, and a mode in it then isn't listed.", "local_modes": [{"r²SCAN_wavenumber_cm⁻¹": 1280, "degeneracy": 1, "lies": "34% above the host's phonon bands", "motion": "It mainly stretches C#3–O#1.", "shares_of_its_kinetic_energy": {"C#3": 0.58, "O#1": 0.4}, "moves_for_a_longest_of_1": {"O#1": "-0.45 -0.26 -0.49", "Be#2": "-0.04 -0.02 0.04", "C#3": "0.68 0.40 0.62", "Si#9": "-0.04 0.04 -0.01", "Si#10": "0.01 -0.05 -0.01"}, "changes_of_bonds_with_those_moves": {"O#1–C#3": 1.72, "O#1–Si#4": -0.31}, "direction_of_O#1's_move": "47° from the c axis", "isotopes_in_r²SCAN": [{"change": "¹⁸O in place of ¹⁶O at O#1", "wavenumber_cm⁻¹": 1252, "shift_cm⁻¹": -28.3}, {"change": "¹³C in place of ¹²C at C#3", "wavenumber_cm⁻¹": 1251, "shift_cm⁻¹": -28.7}], "by_method_cm⁻¹": {"r²SCAN": 1280, "HSE06": 1326, "PBEsol": 1268, "RPBE": 1254}, "methods'_range_as_%_of_their_mean": 5.6}, {"r²SCAN_wavenumber_cm⁻¹": 1026, "degeneracy": 1, "lies": "7% above the host's phonon bands", "motion": "It's mostly a motion of other atoms, with under a tenth of its kinetic energy on O#1 and Be#2.", "shares_of_its_kinetic_energy": {"C#3": 0.78, "Si#10": 0.1, "Si#9": 0.1}, "moves_for_a_longest_of_1": {"C#3": "-0.50 0.87 0.00", "Si#9": "0.15 -0.17 0.03", "Si#10": "0.07 -0.22 -0.03"}, "isotopes_in_r²SCAN": [{"change": "¹³C in place of ¹²C at C#3", "wavenumber_cm⁻¹": 995, "shift_cm⁻¹": -30.8}], "by_method_cm⁻¹": {"r²SCAN": 1026, "HSE06": 1025, "PBEsol": 1000, "RPBE": 1010}, "methods'_range_as_%_of_their_mean": 2.6}, {"r²SCAN_wavenumber_cm⁻¹": 710, "degeneracy": 1, "lies": "in the gap between the host's phonon bands, from 627 to 740 cm⁻¹", "shares_of_its_kinetic_energy": {"C#6": 0.25, "C#5": 0.22, "Be#2": 0.08, "Si#4": 0.04, "O#1": 0.04, "C#7": 0.03}, "moves_for_a_longest_of_1": {"O#1": "-0.09 -0.06 0.31", "Be#2": "0.39 0.19 0.47", "C#3": "0.11 0.06 0.14", "Si#4": "0.03 0.02 -0.25", "C#5": "0.04 -0.87 -0.34", "C#6": "-0.80 0.47 -0.38", "C#7": "-0.03 -0.02 0.33", "Si#8": "0.05 0.02 -0.04", "Si#10": "-0.04 -0.02 -0.03", "Si#11": "-0.05 0.03 -0.06"}, "changes_of_bonds_with_those_moves": {"O#1–Si#4": 0.58, "O#1–Be#2": -0.32, "Be#2–C#5": 1.23, "Be#2–C#6": 1.34, "Be#2–C#7": -0.21}, "isotopes_in_r²SCAN": [{"change": "¹⁸O in place of ¹⁶O at O#1", "wavenumber_cm⁻¹": 708, "shift_cm⁻¹": -1.9}], "by_method_cm⁻¹": {"r²SCAN": 710, "HSE06": 715, "PBEsol": 702, "RPBE": 706}, "methods'_range_as_%_of_their_mean": 1.8}, {"r²SCAN_wavenumber_cm⁻¹": 654, "degeneracy": 1, "lies": "in the gap between the host's phonon bands, from 627 to 740 cm⁻¹", "motion": "It's mostly a motion of other atoms, with under a tenth of its kinetic energy on O#1 and Be#2.", "shares_of_its_kinetic_energy": {"C#7": 0.51, "Si#8": 0.11, "Si#11": 0.06, "Be#2": 0.06}, "moves_for_a_longest_of_1": {"Be#2": "-0.22 -0.18 -0.26", "C#5": "0.00 0.14 0.06", "C#6": "0.15 -0.09 0.08", "C#7": "-0.13 -0.08 0.99", "Si#8": "0.20 0.12 -0.20", "Si#11": "-0.13 0.09 -0.17"}, "changes_of_bonds_with_those_moves": {"Be#2–C#5": -0.38, "Be#2–C#6": -0.34, "Be#2–C#7": 1.26}, "isotopes_in_r²SCAN": [{"change": "¹³C in place of ¹²C at C#7", "no_value": "It then mixes with other modes, or no longer counts as local."}]}], "light_atoms_in_r²SCAN": [{"atom": "O#1", "neighbours_Å": {"C#3": 1.362, "Si#4": 1.67, "Be#2": 1.774}, "principal_axes": [{"axis": "-0.55 -0.32 -0.77", "force_constant_eV/Å²": 49.4, "own_wavenumber_cm⁻¹": 917, "quartiles_cm⁻¹": [520, 780, 1280]}, {"axis": "-0.67 -0.39 0.64", "force_constant_eV/Å²": 22.4, "own_wavenumber_cm⁻¹": 617, "quartiles_cm⁻¹": [340, 590, 790]}, {"axis": "0.50 -0.86 0.00", "force_constant_eV/Å²": 6.04, "own_wavenumber_cm⁻¹": 321, "quartiles_cm⁻¹": [220, 260, 370]}]}, {"atom": "Be#2", "neighbours_Å": {"O#1": 1.774, "C#5": 1.815, "C#6": 1.816, "C#7": 1.925}, "principal_axes": [{"axis": "-0.50 0.87 0.01", "force_constant_eV/Å²": 13.3, "own_wavenumber_cm⁻¹": 634, "quartiles_cm⁻¹": [490, 620, 730]}, {"axis": "0.76 0.43 0.49", "force_constant_eV/Å²": 10.9, "own_wavenumber_cm⁻¹": 572, "quartiles_cm⁻¹": [510, 580, 610]}, {"axis": "-0.43 -0.25 0.87", "force_constant_eV/Å²": 7.91, "own_wavenumber_cm⁻¹": 489, "quartiles_cm⁻¹": [430, 510, 510]}]}], "bonds_by_method_Å": {"O#1–C#3": {"r²SCAN": 1.362, "HSE06": 1.353, "PBEsol": 1.36, "RPBE": 1.367}, "Be#2–O#1": {"r²SCAN": 1.774, "HSE06": 1.775, "PBEsol": 1.758, "RPBE": 1.771}}, "host_crystal": {"primitive_cell_Å": ["3.0779 0.0000 0.0000", "-1.5390 2.6655 0.0000", "0.0000 0.0000 10.0772"], "supercell_matrices": {"96 sites": [[4, 2, 0], [-2, 2, 0], [1, 2, 1]]}}, "run_times": ["r²SCAN relaxation, force constants and local modes, in VASP, in the small cell (97 atoms): 6,020 s on 16 vCPUs (Intel Xeon).", "HSE06 relaxation and displacements, in VASP, in the small cell (97 atoms): 2,249 s on 32 vCPUs (Intel Xeon).", "PBEsol relaxation and displacements, in VASP, in the small cell (97 atoms): 525 s on 16 vCPUs (Intel Xeon).", "RPBE relaxation and displacements, in VASP, in the small cell (97 atoms): 711 s on 16 vCPUs (AMD EPYC).", "r²SCAN single point at another spin, in VASP, in the small cell (97 atoms): 111 s on 16 vCPUs (Intel Xeon)."]}